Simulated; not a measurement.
{"material": "Fm-3m HfN(100) on F-43m BeS(100)", "family": "metals on semiconductors and insulators", "design": {"substrate": "BeS", "film": "HfN", "fit": 1}, "method": "One abrupt interface between two stoichiometric slabs in vacuum, at 0 K, with the film strained to the substrate. Indices are on the axes of each space group's standard setting. Each crystal was relaxed beforehand in r²SCAN+rVV10 in VASP. The learned potential PET-MAD ranked its faces and endings, and with D3 chose the arrangement, and but for magnetic metals and some other magnets set the film's thinning and inner displacements and each slab's far face, which DFT holds as they are. r²SCAN+rVV10 in our DFT code (PAW, 480 eV, dipole correction) relaxed up to 6 Å on each side of the interface, and the same atoms of each slab alone, for up to three pairs of endings. The values are those of the pair with the highest work of separation less the cost of its two cuts, which is the potential's less what the bare slabs gain in DFT. Band edges are those of the unstrained bulk crystals in HSE06, plus any spin–orbit shift from r²SCAN in VASP, lined up by the atoms' potentials in each slab's middle, and followed to the interface along any field there.", "check_against_measurements": {"summary": "The barriers were compared with published measurements on 249 pairs, whatever face was measured and with a pair's two barriers related by its measured gap, and were 0.45 eV off for electrons and 0.53 for holes (root mean square), with the largest misses on wide gaps. Their differences between two substrates under one metal beat predicting none, though for electrons only narrowly without the gaps of over 5 eV, but those between two metals on one substrate didn't: they were 0.44 eV off against 0.38, though 70% of those measured at 0.2 eV or more had the right sign. The works were compared with those of 62 pairs, mostly from liquid drops on ceramics or glass and then raised by 28% (the median by which the solid metals' calculated surface energies exceed their liquids' measured surface tensions), and were 0.76 J/m² too high on average, most of all on nitrides, SiC and diamond, and their differences were worse than predicting none (1.04 against 0.54 J/m²). The dipole is unchecked. Where two metals' barriers were calculated to differ by 0.65 eV or more, the measured difference was typically a third of that, so a ranking of metals is the calculation's, and may not hold in real contacts. The 25 electron barriers that were calculated at 0.6 eV or less, with 1.5 eV or more for holes, were 0.5 eV too low on average. About a fifth of the library was added after this comparison: most of its magnets, ordered alloys and semimetals, every crystal of over 24 atoms, and those with Pr, Nd or a noble gas. Eleven electron barriers with those metals, seven of them Cr's, were then 0.77 eV off, or 0.43 without Cr on BN, which was 2.2 eV too low. Three more were stopped unfinished.", "properties": {"electron barrier": {"bar": "missed, with an error in a change of substrate of 0.63 eV, against a bar of 0.40 and 1.31 for predicting no change", "least_change_taken_as_resolved": "0.65 eV"}, "hole barrier": {"bar": "missed, with an error in a change of substrate of 0.80 eV, against a bar of 0.40 and 1.71 for predicting no change", "least_change_taken_as_resolved": "0.8 eV"}}, "failed": {"a barrier's change between two metals on one substrate": "an error of 0.44 eV, against a bar of 0.40 and 0.38 for predicting no change", "work of separation": "an error in a change of 1.04 J/m², against a bar of 0.45 and 0.54 for predicting no change"}}, "known_limit": "Against measurements of liquid metals on crystals with a gap, this method's works of separation did worse than predicting no change. They are those of ideal, clean faces, and can be many times the measured ones, above all on diamond, SiC and nitrides. Our DFT code often warns that a k-mesh, which is shifted off Γ, lacks the crystal's symmetry. For 107 bulk crystals with that warning, the HSE06 gaps were within 0.1 eV of VASP's. Its effect on the slabs is untested.", "warnings": ["Nothing tests how far the two crystals would react in time, or whether this interface could be grown. Other faces, endings or oxygen contents can give very different values."], "caution": "Some of these results are doubtful; see the notes after them.", "substrate": {"formula": "BeS", "space_group": "F-43m", "lattice_lengths_A": [4.865, 4.865, 4.865], "face": "(100)", "cells_in_the_ending": 2, "outer_planes_before_relaxing": "Be, S₂ at 1.2 Å, Be₂ at 2.4 Å", "on_the_relaxed_bare_face": "each element's outermost atom lies at a depth of 0.0 Å for Be and 0.2 Å for S", "hse06_gap_eV": 4.08, "r2scan_rvv10_gap_without_spin_orbit_coupling_eV": 3.53, "spin_orbit_coupling_included": false, "bare_ionisation_energy_eV": 6.61, "bare_electron_affinity_eV": 2.54}, "film": {"formula": "HfN", "space_group": "Fm-3m", "lattice_lengths_A": [4.514, 4.514, 4.514], "face": "(100)", "cells_in_the_ending": 1, "outer_planes_before_relaxing": "HfN, HfN at 2.3 Å", "on_the_relaxed_bare_face": "each element's outermost atom lies at a depth of 0.0 Å for N and 0.2 Å for Hf", "note": "The lattice lengths are the unstrained crystal's, and the bare levels the strained film's.", "bare_work_function_eV": 2.35}, "fit": "5 cells of HfN(100) on 4 of BeS(100), with [031] along [01-1], in 47.3 Å² and 124 atoms; the film is strained by −3.6% and −3.6% in the plane and +1.2% along its normal", "values": {"electron_barrier_eV": 1.07, "hole_barrier_eV": 3.01, "work_of_separation_J_per_m2": 1.49, "shortest_distance_across_A": 1.67, "interface_dipole_eV": -1.25}, "standard_errors": {}, "definitions": {"electron_barrier_eV": "The substrate's conduction edge less the Fermi level.", "hole_barrier_eV": "The Fermi level less the substrate's valence edge.", "work_of_separation_J_per_m2": "The energy to part the interface into two relaxed slabs, with the film still strained.", "shortest_distance_across_A": "The shortest distance between an atom of the substrate and one of the film.", "interface_dipole_eV": "How far joining raises the film's levels against the substrate's, from where a common vacuum level puts them."}, "search": ["the learned potential PET-MAD, with D3's dispersion, relaxed 32 placings of 2 pairs of endings, and has a work of separation of 1.48 J/m² for this one", "BeS(100) is made neutral by a partly filled outer plane, and ends, before relaxing and in 2 cells of its face, in Be, S₂ at 1.2 Å, Be₂ at 2.4 Å", "HfN ends, before relaxing and in one cell of its face, in HfN, HfN at 2.3 Å"], "other_endings": ["in the same DFT with BeS ending in S, Be₂ at 1.2 Å, S₂ at 2.4 Å, which ranks 0.33 J/m² behind: electron barrier 1.00 eV, hole barrier 3.07 eV, dipole −3.21 eV and work of separation 1.24 J/m², with a bare ionisation energy of 8.63 eV for BeS and Hf–S nearest across (its joined cell's furthest atom, of Hf, moved 0.47 Å)"], "bonding": "shortest distance across 1.67 Å (N–Be, the film's atom first); contacts within 1.17 times their covalent radii and 0.7 Å of both atoms' shortest: N–Be 4.2 per nm² at 1.67–1.70 Å, Hf–S 8.5 per nm² at 2.69–2.90 Å", "structure": {"cell_A": [[0.0, 6.88, 0.0], [-6.88, 0.0, 0.0], [0.0, 0.0, 44.8]], "symbols": "Be S S Be Be S S Be Be S S Be Be S S Be Be S S Be Be S S Be Be S S Be Be S S Be Be S S Be Be S S Be Be S S Be Be S S Be Be S S Be Be S S Be Be S S Be Be S S Be Hf N Hf N Hf N Hf N Hf N Hf N Hf N Hf N Hf N Hf N Hf N Hf N Hf N Hf N Hf N Hf N Hf N Hf N Hf N Hf N Hf N Hf N Hf N Hf N Hf N Hf N Hf N Hf N Hf N Hf N", "substrate_atoms": 64, "positions_from_the_learned_potential_A": [[-3.44, 3.44, 6.68], [-6.88, 5.02, 6.85], [-0.0, 1.86, 6.85], [-1.72, 5.16, 8.1], [-1.72, 1.72, 8.1], [-1.73, 3.44, 9.32], [-5.15, 3.44, 9.32], [-3.44, 3.44, 10.54], [-6.88, 3.44, 10.53], [-6.88, 5.16, 11.74], [-6.88, 1.72, 11.74], [-1.72, 5.16, 12.95], [-1.72, 1.72, 12.95], [-1.72, 3.44, 14.17], [-5.16, 3.44, 14.17], [-3.44, 3.44, 15.38], [-6.88, 3.44, 15.38], [-6.88, 5.16, 16.6], [-6.88, 1.72, 16.6], [-1.72, 5.16, 17.82], [-1.72, 1.72, 17.82], [-1.72, 3.44, 19.03], [-5.16, 3.44, 19.03], [-3.44, 3.44, 20.21], [-0.01, 3.42, 20.22], [-6.87, 5.17, 21.4], [-0.03, 1.71, 21.53], [-1.67, 5.31, 22.62], [-5.14, 5.04, 22.55], [-1.48, 3.71, 23.93], [-4.85, 3.3, 23.84], [-6.51, 3.91, 24.74], [-6.88, 0.0, 6.68], [-3.44, 1.58, 6.85], [-3.44, 5.3, 6.85], [-5.16, 1.72, 8.1], [-5.16, 5.16, 8.1], [-5.17, 6.88, 9.32], [-1.71, 6.88, 9.32], [-0.0, 6.88, 10.54], [-3.44, 0.0, 10.53], [-3.44, 1.72, 11.74], [-3.44, 5.16, 11.74], [-5.16, 1.72, 12.95], [-5.16, 5.16, 12.95], [-5.16, 6.88, 14.17], [-1.72, 6.88, 14.17], [-6.88, 6.88, 15.38], [-3.44, 6.88, 15.38], [-3.44, 1.72, 16.6], [-3.44, 5.16, 16.6], [-5.16, 1.72, 17.82], [-5.16, 5.16, 17.82], [-5.16, 6.88, 19.03], [-1.72, 6.88, 19.03], [-6.88, 0.02, 20.22], [-3.43, 0.01, 20.21], [-3.46, 1.72, 21.46], [-3.4, 5.17, 21.43], [-5.17, 1.58, 22.67], [-1.79, 1.81, 22.7], [-5.39, 6.6, 23.92], [-1.97, 0.14, 23.95], [-3.6, 5.96, 24.62], [-4.95, 1.3, 37.87], [-0.13, 1.98, 38.12], [-0.14, 1.98, 35.69], [-4.95, 1.29, 35.7], [-4.95, 1.29, 33.41], [-0.14, 1.98, 33.41], [-0.13, 1.98, 31.11], [-4.95, 1.29, 31.17], [-4.94, 1.29, 28.87], [-0.14, 1.99, 28.87], [-0.15, 1.94, 26.74], [-4.94, 1.31, 26.58], [-2.2, 2.67, 37.87], [-4.26, 3.36, 38.12], [-4.26, 3.36, 35.69], [-2.2, 2.67, 35.7], [-2.2, 2.67, 33.41], [-4.26, 3.36, 33.41], [-4.27, 3.36, 31.09], [-2.2, 2.67, 31.18], [-2.22, 2.68, 28.88], [-4.27, 3.36, 28.79], [-4.28, 3.33, 26.53], [-2.21, 2.64, 26.61], [-3.57, 5.42, 37.87], [-5.63, 6.11, 38.12], [-5.64, 6.11, 35.69], [-3.57, 5.42, 35.7], [-3.58, 5.42, 33.41], [-5.64, 6.11, 33.41], [-5.64, 6.11, 31.1], [-3.58, 5.42, 31.11], [-3.58, 5.41, 28.79], [-5.64, 6.11, 28.82], [-5.64, 6.18, 26.56], [-3.57, 5.45, 26.23], [-0.82, 6.8, 37.87], [-2.88, 0.61, 38.12], [-2.89, 0.61, 35.69], [-0.82, 6.8, 35.7], [-0.82, 6.8, 33.41], [-2.89, 0.61, 33.41], [-2.89, 0.6, 31.1], [-0.82, 6.8, 31.19], [-0.82, 6.78, 28.9], [-2.88, 0.6, 28.83], [-2.83, 0.63, 26.64], [-0.8, 6.78, 26.67], [-6.32, 4.05, 37.87], [-1.51, 4.74, 38.12], [-1.51, 4.73, 35.69], [-6.33, 4.05, 35.7], [-6.33, 4.05, 33.41], [-1.51, 4.73, 33.41], [-1.51, 4.73, 31.09], [-6.33, 4.04, 31.12], [-6.32, 4.06, 28.8], [-1.51, 4.73, 28.79], [-1.55, 4.7, 26.55], [-6.37, 4.05, 26.39]], "relaxed_positions_A": [[-3.44, 3.44, 6.68], [-6.88, 5.02, 6.85], [-0.0, 1.86, 6.85], [-1.72, 5.16, 8.1], [-1.72, 1.72, 8.1], [-1.73, 3.44, 9.32], [-5.15, 3.44, 9.32], [-3.44, 3.44, 10.54], [-6.88, 3.44, 10.53], [-6.88, 5.16, 11.74], [-6.88, 1.72, 11.74], [-1.72, 5.16, 12.95], [-1.72, 1.72, 12.95], [-1.72, 3.44, 14.17], [-5.16, 3.44, 14.17], [-3.44, 3.44, 15.38], [-6.88, 3.44, 15.38], [-6.88, 5.16, 16.6], [-6.88, 1.72, 16.6], [-1.72, 5.16, 17.82], [-1.72, 1.72, 17.82], [-1.72, 3.44, 19.03], [-5.16, 3.44, 19.03], [-3.44, 3.43, 20.24], [-0.01, 3.42, 20.26], [-6.87, 5.16, 21.42], [-0.02, 1.71, 21.53], [-1.68, 5.25, 22.67], [-5.15, 5.08, 22.6], [-1.53, 3.64, 23.96], [-4.89, 3.37, 23.86], [-6.56, 3.83, 24.84], [-6.88, 0.0, 6.68], [-3.44, 1.58, 6.85], [-3.44, 5.3, 6.85], [-5.16, 1.72, 8.1], [-5.16, 5.16, 8.1], [-5.17, 6.88, 9.32], [-1.71, 6.88, 9.32], [-0.0, 6.88, 10.54], [-3.44, 0.0, 10.53], [-3.44, 1.72, 11.74], [-3.44, 5.16, 11.74], [-5.16, 1.72, 12.95], [-5.16, 5.16, 12.95], [-5.16, 6.88, 14.17], [-1.72, 6.88, 14.17], [-6.88, 6.88, 15.38], [-3.44, 6.88, 15.38], [-3.44, 1.72, 16.6], [-3.44, 5.16, 16.6], [-5.16, 1.72, 17.82], [-5.16, 5.16, 17.82], [-5.16, 6.88, 19.03], [-1.72, 6.88, 19.03], [-6.88, 0.02, 20.25], [-3.43, 0.01, 20.24], [-3.45, 1.72, 21.48], [-3.41, 5.16, 21.43], [-5.15, 1.63, 22.72], [-1.78, 1.78, 22.77], [-5.36, 6.69, 23.91], [-1.94, 0.07, 23.97], [-3.62, 5.97, 24.67], [-4.98, 1.29, 37.94], [-0.16, 1.98, 38.18], [-0.16, 1.98, 35.75], [-4.98, 1.29, 35.76], [-4.98, 1.29, 33.47], [-0.17, 1.98, 33.47], [-0.17, 1.98, 31.17], [-4.99, 1.29, 31.2], [-4.98, 1.28, 28.91], [-0.18, 1.98, 28.87], [-0.2, 1.93, 26.69], [-4.99, 1.29, 26.66], [-2.23, 2.67, 37.94], [-4.29, 3.35, 38.18], [-4.29, 3.35, 35.75], [-2.23, 2.67, 35.76], [-2.23, 2.67, 33.47], [-4.29, 3.35, 33.47], [-4.3, 3.35, 31.16], [-2.23, 2.67, 31.22], [-2.25, 2.67, 28.93], [-4.31, 3.34, 28.85], [-4.31, 3.32, 26.53], [-2.26, 2.64, 26.68], [-3.6, 5.42, 37.94], [-5.66, 6.11, 38.18], [-5.67, 6.11, 35.75], [-3.6, 5.42, 35.76], [-3.61, 5.42, 33.47], [-5.67, 6.11, 33.47], [-5.67, 6.1, 31.18], [-3.61, 5.42, 31.15], [-3.63, 5.41, 28.76], [-5.68, 6.11, 28.86], [-5.72, 6.15, 26.52], [-3.62, 5.43, 26.28], [-0.85, 6.79, 37.94], [-2.91, 0.6, 38.18], [-2.92, 0.6, 35.75], [-0.85, 6.79, 35.76], [-0.85, 6.79, 33.47], [-2.92, 0.6, 33.47], [-2.92, 0.6, 31.16], [-0.86, 6.79, 31.22], [-0.86, 6.77, 28.95], [-2.92, 0.6, 28.87], [-2.88, 0.62, 26.66], [-0.86, 6.77, 26.74], [-6.35, 4.04, 37.94], [-1.54, 4.73, 38.18], [-1.54, 4.73, 35.75], [-6.36, 4.04, 35.76], [-6.36, 4.04, 33.47], [-1.54, 4.73, 33.47], [-1.54, 4.73, 31.17], [-6.36, 4.04, 31.15], [-6.36, 4.05, 28.77], [-1.55, 4.72, 28.86], [-1.59, 4.7, 26.55], [-6.4, 4.02, 26.49]], "largest_force_eV_per_A": 0.051}, "notes_on_the_results": {"warnings": ["BeS's bare levels, and so the dipole, are those of its partly filled plane, and may be far from a real surface's. So may the line-up, where the crystals hardly bond."]}, "run_times": ["structure search with the learned potential PET-MAD and D3 (124 atoms): 367 s on 16 vCPUs (AMD EPYC).", "r²SCAN+rVV10 potentials and edges of a bulk crystal in our DFT code (2 atoms): 4 s on 16 vCPUs (AMD EPYC).", "HSE06 band edges of a bulk crystal in our DFT code (2 atoms): 6 s on 16 vCPUs (AMD EPYC).", "r²SCAN+rVV10 relaxation of a slab in our DFT code, 5 runs (60 to 124 atoms): 34 to 756 s each on 16 vCPUs (AMD EPYC, Intel Xeon).", "r²SCAN+rVV10 single point of a slab in our DFT code, 4 runs (64 to 124 atoms): 53 to 315 s each on 16 vCPUs (AMD EPYC, Intel Xeon).", "r²SCAN+rVV10 single point of a slab in our DFT code (60 atoms): 707 s on 16 vCPUs (Intel Xeon)."]}